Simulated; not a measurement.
{"material": "amorphous Si₅₁La₄₉ oxide", "family": "silicate, aluminate and oxynitride glasses", "design": {"Al": 0, "Mg": 0, "Sr": 0, "La": 49, "Y": 0, "Sc": 0, "Ta": 0, "Ti": 0, "nitrogen": 0}, "nominal_atomic_percent": {"Si": 18.51, "La": 17.79, "O": 63.7}, "method": "One small cell of this glass, which a learned potential quenched from the melt. r²SCAN in the DFT code relaxed the atoms without spin, in a cell whose volume the potential had set, and HSE06 was run on the result. A gap lies between a cell's highest filled and lowest empty levels at Γ, so tail and defect states count. The formation energy is from the elements' crystals and O₂ and N₂ molecules, with no correction. The quench is many orders of magnitude faster than any real melt's, and the glass has no hydrogen or pores, so a deposited film may be denser or lighter. This composition may crystallise or unmix when it is really melted.", "check_against_measurements": "None of these values has been checked against measurements.", "atoms_in_the_cell": {"La": 14, "O": 51, "Si": 15}, "shows_crystalline_order": false, "formation_energy_ev_per_atom": -3.343, "r2scan_gap_ev": 4.573, "hse06_gap_ev": 5.776, "relaxation": {"converged": true, "steps": 6, "energy_change_ev": -0.102, "largest_force_left_ev_per_angstrom": 0.038}, "structure_from_the_learned_potential": {"cubic_cell_side_angstrom": 10.583, "positions_angstrom": {"La": [[4.886, 6.154, 4.064], [1.75, 8.655, 5.651], [0.105, 8.715, 1.879], [3.748, 2.993, 0.6], [3.455, 10.578, 8.607], [7.493, 3.175, 3.524], [4.27, 7.132, 9.325], [8.661, 8.348, 5.612], [10.553, 3.691, 0.809], [8.633, 7.394, 9.303], [6.759, 9.399, 2.117], [10.026, 0.554, 8.202], [5.266, 3.141, 6.961], [0.473, 5.338, 4.292]], "O": [[8.95, 5.149, 2.892], [3.632, 10.291, 6.179], [9.293, 10.515, 0.135], [7.996, 6.517, 7.123], [10.075, 10.33, 5.713], [5.395, 8.987, 8.371], [9.012, 4.842, 9.819], [4.018, 5.451, 7.784], [1.845, 1.873, 1.402], [3.867, 9.488, 0.219], [1.825, 4.048, 7.252], [2.323, 9.063, 2.54], [2.992, 5.579, 2.899], [6.704, 4.704, 5.481], [7.96, 9.629, 7.879], [0.608, 2.745, 9.276], [4.984, 10.508, 3.824], [8.391, 2.128, 9.555], [8.815, 9.872, 3.433], [3.811, 4.446, 5.481], [8.428, 7.501, 1.427], [7.617, 3.916, 7.73], [8.69, 2.284, 1.525], [3.333, 2.51, 8.838], [6.805, 0.574, 0.703], [0.652, 6.291, 1.984], [7.292, 7.207, 3.746], [4.572, 5.181, 0.357], [4.222, 8.144, 4.973], [1.164, 10.056, 9.354], [5.833, 0.921, 7.819], [0.511, 0.615, 3.429], [2.068, 4.67, 0.533], [5.162, 2.308, 2.409], [5.482, 2.204, 4.915], [6.676, 5.429, 1.914], [9.348, 4.691, 5.738], [0.766, 3.248, 3.248], [2.96, 1.679, 3.809], [1.563, 1.335, 7.349], [6.615, 3.884, 10.205], [0.002, 7.761, 4.413], [10.476, 8.456, 7.64], [6.264, 9.609, 5.948], [0.261, 7.699, 10.107], [2.422, 8.174, 8.213], [8.794, 1.738, 4.532], [2.044, 6.328, 5.971], [2.819, 7.243, 0.78], [6.568, 6.575, 10.058], [4.882, 8.058, 2.195]], "Si": [[8.272, 1.163, 0.403], [1.794, 2.705, 8.183], [7.995, 3.715, 9.321], [4.589, 1.566, 3.732], [7.966, 6.369, 2.514], [2.175, 5.933, 1.55], [4.763, 9.637, 5.245], [0.969, 8.508, 8.892], [2.899, 5.131, 6.644], [6.154, 5.298, 0.348], [9.678, 0.434, 4.28], [1.538, 1.845, 2.994], [7.977, 5.019, 6.472], [3.487, 8.604, 1.528], [6.399, 10.0, 7.596]]}}, "structure_relaxed_by_dft": {"cubic_cell_side_angstrom": 10.583, "positions_angstrom": {"La": [[4.887, 6.15, 4.038], [1.768, 8.669, 5.569], [0.094, 8.697, 1.862], [3.781, 2.996, 0.58], [3.418, 10.576, 8.616], [7.561, 3.169, 3.563], [4.241, 7.128, 9.332], [8.675, 8.356, 5.609], [10.566, 3.734, 0.821], [8.631, 7.361, 9.271], [6.727, 9.398, 2.141], [10.03, 0.625, 8.218], [5.251, 3.138, 6.966], [0.496, 5.3, 4.317]], "O": [[8.968, 5.144, 2.895], [3.626, 10.298, 6.17], [9.356, 10.577, 0.143], [8.008, 6.491, 7.115], [10.135, 10.3, 5.686], [5.351, 8.985, 8.359], [8.975, 4.845, 9.84], [3.988, 5.442, 7.807], [1.898, 1.874, 1.4], [3.819, 9.534, 0.275], [1.813, 4.06, 7.203], [2.312, 9.016, 2.61], [2.983, 5.595, 2.901], [6.669, 4.707, 5.501], [7.939, 9.619, 7.916], [0.621, 2.779, 9.272], [4.982, 10.509, 3.814], [8.375, 2.141, 9.573], [8.828, 9.881, 3.435], [3.814, 4.446, 5.485], [8.455, 7.505, 1.434], [7.602, 3.901, 7.74], [8.685, 2.292, 1.555], [3.34, 2.526, 8.795], [6.843, 0.535, 0.717], [0.647, 6.226, 1.96], [7.316, 7.198, 3.749], [4.579, 5.212, 0.427], [4.28, 8.149, 4.977], [1.13, 10.057, 9.281], [5.824, 0.916, 7.862], [0.525, 0.609, 3.392], [2.106, 4.659, 0.524], [5.161, 2.31, 2.43], [5.485, 2.17, 4.949], [6.705, 5.438, 1.912], [9.298, 4.633, 5.695], [0.769, 3.235, 3.232], [2.958, 1.679, 3.834], [1.538, 1.362, 7.346], [6.571, 3.892, 10.209], [10.578, 7.714, 4.379], [10.44, 8.416, 7.604], [6.277, 9.647, 5.953], [0.241, 7.717, 10.073], [2.405, 8.174, 8.208], [8.85, 1.73, 4.567], [2.075, 6.348, 5.932], [2.772, 7.258, 0.767], [6.55, 6.59, 10.057], [4.851, 8.024, 2.188]], "Si": [[8.291, 1.176, 0.43], [1.795, 2.734, 8.163], [7.959, 3.717, 9.337], [4.585, 1.576, 3.75], [7.996, 6.369, 2.515], [2.186, 5.922, 1.541], [4.778, 9.656, 5.253], [0.936, 8.504, 8.837], [2.906, 5.148, 6.633], [6.156, 5.316, 0.367], [9.713, 0.424, 4.273], [1.558, 1.847, 2.983], [7.96, 5.001, 6.465], [3.458, 8.599, 1.548], [6.387, 9.997, 7.619]]}}, "run_times": ["a learned potential's quench at 7 K/ps in LAMMPS, 4 melts to a run, 4 runs (397 to 402 atoms): 3,229 to 3,455 s each on 4 vCPUs (AMD EPYC).", "a learned potential's quench of 6 small cells in LAMMPS (80 atoms): 234 s on 4 vCPUs (AMD EPYC).", "r²SCAN relaxation, 6 runs (77 to 80 atoms): 38 to 148 s each on 16 vCPUs (AMD EPYC, Intel Xeon).", "r²SCAN single point, 6 runs (77 to 80 atoms): 7 to 13 s each on 16 vCPUs (AMD EPYC, Intel Xeon).", "HSE06 single point, 6 runs (77 to 80 atoms): 14 to 36 s each on 16 vCPUs (Intel Xeon)."]}